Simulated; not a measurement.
{"formula": "Ba11P10", "space_group": "I4/mmm", "property": "orbital make-up of the electronic states", "method": {"name": "r²SCAN+rVV10, with Löwdin's projections of the states", "program": "our DFT code", "known_error": "In our tests on 61 crystals, our DFT code and VASP agreed within 0.05 eV on a centre and 1 point on a share nine times in ten, but another choice of orbitals often changes a share by 10 to 60% of itself, and typically moves a centre by 0.1 eV, or by 0.3 for an early metal's d and 0.7 for a metal's p."}, "notes": ["Our DFT code projects the states on free atoms' orbitals, made orthogonal by Löwdin's method, and our own script averages over energy, so counts and shares are approximate.", "A shell's centre is the mean energy of the middle 80% of its filled states, over all its element's atoms, and its marks are the means around their 10% and 90% points. Its count includes its share of the bonds, so a formally empty shell has one too.", "Energies are from the Fermi level, and states are counted down to −17 eV. A shell may have gaps between its marks, so its centre is a mean and needn't be a level. Weight in a distant band can pull a mark far out, and the centre too.", "Densities of states are of both spins, and are converged to about 5%, except beside narrow peaks and in dips. Those at the Fermi level are averaged over about 0.1 eV, so beside a steep edge they take in its tail.", "The rest of the states lies in shells that aren't named, such as most elements' outer s, or in no orbital, as between the atoms. Most metals' empty p shells aren't projected on, so their neighbours' counts and shares take in part of that weight.", "The empty d shell of Ba is projected on for the shares, and not for the counts.", "The d shell of Ba is wide enough to take in part of the neighbours' states, so its weight at the Fermi level can be too high.", "These states are calculated without spin–orbit coupling, which would split Ba 5p."], "caution": "The crystal's structure or ground state is in some doubt; see the notes after the results.", "values": {"filled_shells": {"Ba 5p": {"electrons_per_atom": 6.0, "centre_eV": -13.74, "lower_mark_eV": -14.5, "upper_mark_eV": -13.1}, "P 3p": {"electrons_per_atom": 4.5, "centre_eV": -2.13, "lower_mark_eV": -5.6, "upper_mark_eV": -0.8}}, "states_at_the_fermi_level_per_eV_per_atom": 0.35, "mean_states_per_eV_per_atom_in_ranges_from_the_fermi_level": {"−1.5 to 0 eV": 0.57, "−0.3 to 0 eV": 0.19, "0 to 0.3 eV": 0.32, "0 to 1.5 eV": 0.33}, "shares_at_the_fermi_level_percent": {"P 3p": 57, "Ba 5d": 25, "the rest": 17}, "states_at_the_fermi_level_per_eV_per_atom_of_its_element": {"Ba 5d": 0.17, "P 3p": 0.43}}, "structure": {"cell": {"a": 12.021, "c": 17.903}, "sites": [["Ba", "4e", 0, 0, 0.3391], ["Ba", "8h", 0.1629, 0.1629, 0], ["Ba", "16n", 0, 0.255, 0.1879], ["Ba", "16n", 0, 0.3223, 0.3972], ["P", "4d", 0, 0.5, 0.25], ["P", "4e", 0, 0, 0.1191], ["P", "8h", 0.4038, 0.4038, 0], ["P", "8i", 0.3573, 0, 0], ["P", "16m", 0.2162, 0.2162, 0.3047]], "relaxed_in": "r²SCAN+rVV10", "starting_structure": "a guess, made by putting other elements into another crystal's structure, and relaxing or resizing it with learned potentials"}, "ground_state": {"method": "r²SCAN+rVV10", "program": "our DFT code", "energy_above_hull_meV_per_atom": 62, "magnetic_order": "none"}, "notes_on_the_results": {"notes": ["Within 1.5 eV of the Fermi level the density of states, per eV and atom and averaged over about 0.1 eV, is highest (1.10) at −1.15 eV. It stays above half of that from −2.08 to −0.58 eV, which reaches beyond those 1.5 eV. Unaveraged, it is under 0.002, as in a gap or a very light band, from about +0.20 to +0.70 eV.", "The remaining notes are on the crystal's structure and ground state.", "Another structure of this formula, one built by analogy with a form of Ba₁₁Sb₁₀, in space group Immm, lies 45 meV per atom below the crystal.", "The ground state's Fermi level lies about 0.2 eV below a gap of about 0.5 eV, with 4 holes between them for every 42 atoms."]}, "run_times": {"this_property": ["Our DFT code, r²SCAN+rVV10 single point with density of states, 2 runs (42 atoms, 4×4×4 k-mesh, 8×8×8 k-mesh for the density of states): 5.9 to 7.3 min each on 16 vCPUs (Intel Xeon).", "Of these, the runs added for the analysis of the shells (methods run: r²SCAN+rVV10) used 94 vCPU-minutes.", "Of these, the runs added for the analysis of the Fermi level (methods run: r²SCAN+rVV10) used 1.9 vCPU-hours.", "A calculation may also rest on runs that weren't added for it."]}}